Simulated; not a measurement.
{"property": "cleavage with guests", "host": "Si", "host_structure": "diamond-cubic", "plane": "(1 1 1)", "guest": "As on Si sites", "coverage": "3.9 per nm², which is 1 in 2 of the plane's own cells", "series": ["The cleavage of diamond-cubic Si on (1 1 1), with guests on Si sites, 1 in 2 cells", "The cleavage of diamond-cubic Si on (1 1 1), with As on Si sites"], "definition": "The guests lie in an ordered sheet at the cut. The work of separation is the energy to part the crystal at a cut, per unit area, and so is the sum of the two new faces' energies. The rigid one moves the two sides apart with no atom relaxed, and the traction is its slope with the opening. The relaxed work's change for each guest is the guest's energy on the new face less that in the crystal, which is the segregation energy in Rice and Wang's theory of embrittlement. A negative one weakens the crystal. The number of guests is fixed, as in a fast fracture, and every cell is neutral. The relaxed work takes them from their lowest form in the crystal to their lowest on a face, and the rigid one parts the crystal as it has relaxed around them. The rigid values are those of one cut. The cut one layer further along, or one that leaves the guests on the other half, can be weaker. Other defects of the same atoms in the crystal, such as an interstitial guest beside a vacancy, weren't searched, and may be lower. The z axis is the plane's normal, so a slab's upper face is (1 1 1).", "method": "r²SCAN in VASP 6.6.1 (a patched build), on 24 sites that are 18.8 Å thick, in a cell of 3.85 × 6.66 Å, with about 12.5 Å of vacuum once they're apart. The learned potential PET-MAD ranked the plane's cuts, of which r²SCAN's lowest was taken, and searched the clean faces for a reconstruction in this cell. It then relaxed the guest from the faces' outermost Si sites, and from each sort of Si site in the crystal, in 70 relaxations. r²SCAN relaxed the lowest forms, and every value and structure here is DFT's. In the crystal the plane's lattice and the cell's lean were held, and its height relaxed on the coarser mesh, so the traction at no opening isn't quite zero. Moments were tried with the guest in the crystal and on a face. Proposed forms in which a layer peels off, or a whole dense plane of a clean face slides onto other sites, were left out, since in a metastable crystal they begin another phase. The slab's middle, with 8 of its atoms, was held as in the crystal. The rest was relaxed on 16 k-points, and the energy is on 48 k-points, with Gaussian smearing of 0.1 eV and, where its faces differ, a dipole correction. A relaxation had that only if the slab has a gap and its two vacuum levels differ by over 1 eV. The closed cell has the same points in the plane, and its cut was opened by lengthening its third vector, with fewer points along that as it opens. All values are from plane waves to 600 eV and the PAW datasets Si and As_d. Stresses were corrected for the basis's Pulay stress. Moments, parallel on each face, were tried on the atoms that lose bonds, in the rigid cut and in any low slab with a gap under 0.6 eV. A magnetic state is given if it's over 4 meV lower, so where moments are just setting in, a traction can be too high by a few per cent of the peak. PBEsol and r²SCAN+rVV10 repeated the key energies, and the traction at r²SCAN's peak, as single points on its structures, strained to their own lattices, but for r²SCAN+rVV10, which is on r²SCAN's. HSE06 repeated the relaxed work on the unstrained structures and 8 k-points, with r²SCAN's change to the finer mesh added. The other functionals had the starting moments of r²SCAN's magnetic states, and tried no others. Bader's charges are from critic2. Its grid moves them by up to 0.05 e among the perfect crystal's like atoms, whose mean is given. In Si's buckled faces they make the raised atoms positive, though those are usually held to take the electrons, so they aren't a measure of how the dangling bonds are filled. Neighbours are listed out to 2.87 Å, or to 1.22 times the nearest one's distance if that is more, and gaps are those on the k-mesh. There is no spin–orbit coupling, zero-point motion or temperature.", "known_errors": "Values of this sort haven't been checked against measurements. In a few tests, a finer k-mesh, a thicker slab or single points in a second code, our DFT code, moved a guest's change in the relaxed work by about 0.01 eV, or under 1% of its cell's work. A harder search of 9 random cases moved none by over 0.01 eV. Those forms are included, but a face, or a guest on a site, may have a lower one too. The changes in the rigid work and the traction depend far more on the guest's form, and on how it lies to the cut: with N in AlN, two equally low forms give the first as 0.0 and −1.0 eV. ", "doubts": ["Some of these results are doubtful; see the notes after them."], "change_in_the_relaxed_work_eV_per_guest": {"r2SCAN": -1.83, "PBEsol": -1.39, "r2SCAN+rVV10": -1.8, "HSE06": -1.91}, "agreement_on_that_change": "The methods agree on the sign. They span 0.52 eV, or 30% of their mean size.", "change_in_the_relaxed_work_percent": {"r2SCAN": -37.8, "PBEsol": -30.6, "r2SCAN+rVV10": -34.0, "HSE06": -39.1}, "change_in_the_rigid_work_eV_per_guest": {"r2SCAN": -1.77, "PBEsol": -1.6, "r2SCAN+rVV10": -1.73}, "change_in_the_peak_traction_percent": {"r2SCAN": -30.4, "PBEsol": -26.0, "r2SCAN+rVV10": -28.8}, "agreement_on_the_traction's_change": "The methods agree on the sign. They span 4.4 percentage points, or 15% of their mean size.", "relaxed_work_of_separation_J_per_m2": {"with_guests": {"r2SCAN": 1.883, "PBEsol": 1.972, "r2SCAN+rVV10": 2.18, "HSE06": 1.864}, "clean": {"r2SCAN": 3.03, "PBEsol": 2.84, "r2SCAN+rVV10": 3.3, "HSE06": 3.06}}, "peak_traction_GPa": {"with_guests": {"r2SCAN": 15.5, "PBEsol": 15.8, "r2SCAN+rVV10": 16.2}, "clean": {"r2SCAN": 22.3, "PBEsol": 21.4, "r2SCAN+rVV10": 22.8}}, "cut": {"bonds_broken_in_the_cell": "2 Si–Si of 2.36 Å", "outermost_atoms": "2 Si on both faces", "gap_between_its_atomic_planes_ang": 2.36}, "perfect_crystal_r2SCAN": {"space_group": "Fd-3m (227)", "conventional_cell_to_which_the_indices_refer": {"a_ang": 5.44}, "gap_eV": 0.8, "atoms": [{"element": "Si", "neighbours_ang": "4 Si at 2.356", "bader_charge_e": 0.0}]}, "guest_in_the_crystal_r2SCAN": {"distance_from_the_cut's_middle_ang": 1.22, "neighbours_ang": "3 Si at 2.425, 1 Si at 2.433", "bader_charge_e": -1.03, "expansion_along_the_normal_ang": 0.02, "gap_eV": 0.0, "starts_on_the_coarser_mesh": [{"start": "one of the search's", "ended": "as the one given"}, {"start": "a shake of the best", "energy_eV": 0.0}], "structure": {"cell_ang": [[3.847, 0.0, 0.0], [0.0, 6.663, 0.0], [0.0, 0.0, 18.867]], "atoms_ang": ["Si 1.923 1.120 1.247", "Si 3.847 2.239 1.973", "Si 3.847 2.225 4.330", "Si 5.770 3.339 5.109", "Si 5.770 3.332 7.466", "Si 7.693 4.440 8.252", "Si 7.693 4.436 10.606", "Si 9.617 5.544 11.386", "Si 9.617 5.545 13.746", "Si 11.540 6.658 14.513", "Si 11.540 6.569 16.848", "Si 3.847 4.455 1.200", "Si 5.770 5.555 1.980", "Si 5.770 5.564 4.333", "Si 7.693 6.668 5.116", "Si 7.693 6.665 7.472", "Si 9.617 7.774 8.254", "Si 9.617 7.768 10.610", "Si 11.540 8.878 11.393", "Si 11.540 8.882 13.749", "Si 13.463 9.988 14.528", "Si 13.463 10.074 16.870", "Si 15.387 11.075 17.729", "As 13.463 7.784 17.692"]}}, "guest_on_a_face_r2SCAN": {"face": "upper", "height_over_the_host's_outermost_atom_ang": 0.37, "neighbours_ang": "1 Si at 2.416, 2 Si at 2.434", "bader_charge_e": -0.72, "moment_muB": 0.01, "slab_gap_eV": 0.36, "ionisation_energy_of_the_highest_filled_level_which_may_be_a_surface_state_eV": {"upper_face": 5.16, "lower_face": 5.0}, "moment_muB_per_cell": 1.0, "starts_on_the_coarser_mesh": [{"start": "one of the search's", "energy_eV": 0.19, "face": "upper", "height_over_the_host's_outermost_atom_ang": 0.41, "neighbours_ang": "1 Si at 2.410, 2 Si at 2.435"}, {"start": "a trial of moments", "ended": "as the one given"}, {"start": "a shake of the best", "energy_eV": 0.0}], "structure": {"cell_ang": [[3.847, 0.0, 0.0], [0.0, 6.663, 0.0], [0.0, 0.0, 29.0]], "atoms_ang": ["Si 1.921 0.026 6.323", "Si 3.845 1.152 5.849", "Si 3.845 2.287 9.398", "Si 5.768 3.319 10.249", "Si 5.768 3.331 12.532", "Si 7.691 4.442 13.317", "Si 7.691 4.442 15.672", "Si 9.615 5.552 16.458", "Si 9.615 5.552 18.825", "Si 11.538 6.671 19.598", "Si 11.538 6.699 21.950", "Si 3.845 3.124 7.163", "Si 5.768 4.513 7.115", "Si 5.768 5.483 9.336", "Si 7.691 6.655 10.077", "Si 7.691 6.663 12.532", "Si 9.615 7.773 13.317", "Si 9.615 7.773 15.672", "Si 11.538 8.883 16.458", "Si 11.538 8.884 18.804", "Si 13.461 9.985 19.593", "Si 13.461 9.946 21.955", "Si 15.385 11.102 22.625", "As 13.461 7.765 22.994"]}}, "clean_slab_r2SCAN": {"ionisation_energy_of_the_highest_filled_level_which_may_be_a_surface_state_eV": 4.96, "largest_move_from_the_crystal's_sites_ang": 1.61, "gain_over_the_plane's_own_cell_by_reconstructing_J_per_m2": 0.11}, "rigid_opening_with_guests_r2SCAN": {"columns": ["opening_ang", "energy_J_per_m2", "traction_GPa", "gap_eV", "largest_moment_muB"], "rows": ["0 | 0.0 | -0.03 | 0.0 | –", "0.25 | 0.207 | 13.6 | 0.0 | –", "0.45 | 0.507 | 15.5 | 0.0 | –", "0.65 | 0.805 | 14.0 | 0.0 | 0.11", "0.9 | 1.128 | 11.9 | 0.0 | 0.18", "1.4 | 1.629 | 8.21 | 0.0 | 0.23", "2.2 | 1.99 | 1.8 | 0.16 | 0.26", "apart | 2.087 | – | 0.33 | 0.26"]}, "rigid_opening_clean_r2SCAN": {"columns": ["opening_ang", "energy_J_per_m2", "traction_GPa", "gap_eV", "largest_moment_muB"], "rows": ["0 | 0.0 | 0.01 | 0.82 | –", "0.25 | 0.252 | 17.1 | 0.8 | –", "0.45 | 0.648 | 21.6 | 0.76 | –", "0.6 | 0.979 | 22.3 | 0.72 | –", "0.65 | 1.09 | 22.2 | 0.69 | –", "0.9 | 1.627 | 20.5 | 0.51 | –", "1.4 | 2.516 | 13.9 | 0.2 | 0.09", "2.2 | 3.051 | 2.63 | 0.53 | 0.24", "apart | 3.193 | – | 0.67 | 0.26"]}, "notes_on_the_results": {"doubts": ["The clean slab's relaxation reaches its held middle, whose bonds changed by up to 4.3% and whose forces reach 0.6 eV/Å. So a thicker slab may give a lower work."]}, "run_times": ["r²SCAN relaxation of the crystal, in VASP (2 atoms): 70 s on 16 vCPUs (AMD EPYC).", "a search of cuts and their faces on the learned potential PET-MAD (12 atoms): 92 s on 16 vCPUs (AMD EPYC).", "r²SCAN relaxation of a slab, in VASP, 6 runs (12 to 24 atoms): 86 to 793 s each on 16 vCPUs (AMD EPYC, Intel Xeon).", "r²SCAN relaxation of a slab, from a shake, in VASP, 3 runs (12 to 24 atoms): 344 to 786 s each on 16 vCPUs (AMD EPYC).", "a search of faces in a wider cell on the learned potential PET-MAD (24 atoms): 247 s on 16 vCPUs (AMD EPYC).", "r²SCAN trial of moments, in VASP, 2 runs (24 atoms): 224 to 760 s each on 16 vCPUs (AMD EPYC, Intel Xeon).", "a search of a guest's sites on the learned potential PET-MAD (24 atoms): 97 s on 16 vCPUs (AMD EPYC).", "r²SCAN single point of the closed cell, in VASP, 5 runs (24 atoms): 44 to 232 s each on 16 vCPUs (AMD EPYC).", "r²SCAN single point of a slab, in VASP, 6 runs (24 atoms): 121 to 827 s each on 16 vCPUs (AMD EPYC, Intel Xeon).", "r²SCAN single point of a partly opened cut, in VASP, 13 runs (24 atoms): 158 to 1,400 s each on 16 vCPUs (AMD EPYC, Intel Xeon).", "PBEsol relaxation of the crystal, in VASP (2 atoms): 32 s on 16 vCPUs (AMD EPYC).", "PBEsol single point of the closed cell, in VASP, 2 runs (24 atoms): 75 to 216 s each on 16 vCPUs (AMD EPYC).", "PBEsol single point of a slab, in VASP, 4 runs (24 atoms): 136 to 369 s each on 16 vCPUs (AMD EPYC, Intel Xeon).", "PBEsol single point of a partly opened cut, in VASP, 2 runs (24 atoms): 81 to 187 s each on 16 vCPUs (AMD EPYC).", "r²SCAN+rVV10 single point of the closed cell, in VASP, 2 runs (24 atoms): 147 to 205 s each on 16 vCPUs (Intel Xeon).", "r²SCAN+rVV10 single point of a slab, in VASP, 4 runs (24 atoms): 337 to 941 s each on 16 vCPUs (AMD EPYC, Intel Xeon).", "r²SCAN+rVV10 single point of a partly opened cut, in VASP, 2 runs (24 atoms): 233 to 289 s each on 16 vCPUs (AMD EPYC).", "HSE06 single point of the closed cell, in VASP, 2 runs (24 atoms): 188 to 530 s each on 32 vCPUs (AMD EPYC).", "HSE06 single point of a slab, in VASP, 2 runs (24 atoms): 485 to 1,385 s each on 32 vCPUs (AMD EPYC, Intel Xeon).", "r²SCAN relaxation of the crystal with its guest, in VASP (24 atoms): 243 s on 16 vCPUs (Intel Xeon).", "r²SCAN relaxation of the crystal with its guest, from a shake, in VASP (24 atoms): 324 s on 16 vCPUs (AMD EPYC)."]}